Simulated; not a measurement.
{"series": "Pairs of an interstitial O with a defect on a site of C in 4H-SiC, at the charge +1", "what_changes": "the partner", "about": "These values are gathered from the members' own records, and the series may have further members that aren't given here. A pair of members is compared in the methods that have both. The methods disagree on it if two put it in opposite orders, each by more than any stated margin, and it's otherwise too close to tell if one is within that margin. Signs are counted likewise. A percentage is null where the mean size is within the margin. Agreement between methods doesn't show that they're right.", "quantities": [{"quantity": "the relaxation volume with the Fermi level tied to the conduction band's edge, in Å³", "methods_and_checks": ["Plane-wave PAW DFT, from supercells' stresses, with each method on its own lattice. Against measurements, and as a share of their mean size, HSE06 missed the volumes of 12 dopants in Si, Ge, GaAs and diamond by 20% on average, the pressure shifts of 16 levels in Si, Ge, GaAs and InP by 19%, and the traceless dipoles of 6 defects in Si and diamond by 26%, with every clear sign right. Most of those levels' shifts are largely the band's own. No other host was checked, and so no oxide or nitride."], "members": [{"member": "B on a site of C", "HSE06": 12.5, "DD-r²SCAN": 12.7, "r²SCAN": 12.8}, {"member": "Cl on a site of C", "note": "At the charge +3 the two parts aren't bonded to each other, but lie on opposite sides of one Si.", "HSE06": 18.6, "DD-r²SCAN": 18.9, "r²SCAN": 19.2}, {"member": "F on a site of C", "HSE06": 9.9, "DD-r²SCAN": 9.9, "r²SCAN": 10.1}, {"member": "N on a site of C", "HSE06": 7.1, "DD-r²SCAN": 7.3, "r²SCAN": 7.5}], "agreement": {"margin": 0.7, "all methods": {"on_each_member's_sign": {"agree": 4, "disagree": 0}, "on_each_pair's_order": {"agree": 6, "disagree": 0}}, "DD-r²SCAN against HSE06": {"on_each_member's_sign": {"agree": 4, "disagree": 0}, "on_each_pair's_order": {"agree": 6, "disagree": 0}, "mean_difference": 0.175, "mean_absolute_difference_as_percent_of_the_mean_size": 1.5, "mean_absolute_difference_in_changes_between_members_as_percent_of_their_mean_size": 2.4}, "r²SCAN against HSE06": {"on_each_member's_sign": {"agree": 4, "disagree": 0}, "on_each_pair's_order": {"agree": 6, "disagree": 0}, "mean_difference": 0.375, "mean_absolute_difference_as_percent_of_the_mean_size": 3.1, "mean_absolute_difference_in_changes_between_members_as_percent_of_their_mean_size": 3.5}}}]}